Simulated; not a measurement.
{"reaction": "AlF3 + CH3CH(CH3)OH → Al(CH3CH(CH3)O)F2 + HF", "what": "Protolysis in the gas: the CH3CH(CH3)O of CH3CH(CH3)OH takes the place of F on Al, and that leaves with its H.", "abbreviations": {"CH3CH(CH3)O": "isopropoxide"}, "about": "One reaction of two uncharged molecules in the gas. The first is a precursor for atomic layer or chemical vapour deposition, a fragment of one or the product of its earlier exchanges, and the other a co-reactant, etchant, by-product or radical that it may meet. Such reactions run where doses overlap, and are only analogues of those on a surface. The reaction was listed by rule, so the same pair may react faster in another way, and its molecules may never have been made. Each is taken as a monomer, though some, such as BH3 and many of Al's, dimerise. Formulas show which atoms are joined, and no multiple bonds.", "method": {"program": "PySCF 2.15.1, in Gaussian basis sets with density fitting. Elements beyond Kr have scalar-relativistic core potentials, and lighter ones no relativity.", "search": "The learned potential OrbMol-v2 searched each molecule's shapes, conformers and spins. It sought the path from random guesses with the bonds half made, and by drawing the free molecules together, and followed each saddle down on both sides. Isomers of one complex are taken to interconvert freely.", "structures": "The lowest few forms of each molecule and the lowest path's saddles were relaxed in ωB97X-D3(BJ), in def2-TZVP with def2-SVP on C and H. So were that path's intermediates, and the reactants' complex and the deepest one where the potential binds them by over 34 kJ/mol, in one whole spin. That functional also gave the harmonic vibrations (by finite differences), the dipoles, the Mayer bond orders and the Hirshfeld charges, whose free atoms are spherical, spin-restricted Hartree–Fock ones.", "energies": "Single points on those structures in def2-TZVPD, with no counterpoise correction. ωB97M-V is the main method, and each molecule has the spin that is lowest in it. Open shells are unrestricted, and so is a singlet saddle, pair's complex or molecule with a partly filled d shell, where ωB97X-D3(BJ) finds that lower. Those states were tested for stability only in that functional, from which the others start. The d⁰ molecules of Cr, Ru and Os were tested too, unless a doubt says otherwise, but are taken as open shells only where all four functionals prefer that by 8 kJ/mol or more, since exact exchange favours it. Other singlet molecules are restricted and untested. r²SCAN has no exact exchange, and usually puts barriers too low. Spin–orbit coupling is left out, but for the levels of free O, OH and halogen atoms, which are from separate first-order PBE0 runs in our DFT code.", "CCSD(T)": "On restricted Hartree–Fock orbitals with a frozen core, in def2-TZVPP, plus MP2's change on going to def2-QZVPP. It isn't extrapolated to a complete basis. Transition metals' outer s and p shells, and the d shells of Ga to Br and In to I, are correlated in these valence bases with no counterpoise correction, which overbinds their saddles and complexes (by up to 26 kJ/mol, or 39%, in a few tests in MP2).", "thermal_terms": "Ideal gases at 1 bar, of rigid rotors with unscaled harmonic vibrations, each in one conformer. The entropy of modes under about 100 cm⁻¹ is damped by Grimme's formula. All the methods share these terms.", "rates": "Transition-state theory from the free reactants over each saddle, with Eckart's tunnelling. That is in series with their meeting, as hard spheres 5 Å across, and with the products' parting, by detailed balance with such a meeting (or for a single product, with its falling apart at kT/h). They're forward rates, in the limit of high pressure, with any complex in a steady state. An error of 10 kJ/mol changes one eightfold at 300 °C. The shared entropies' error can be tenfold too, and isn't in the spread."}, "known_errors": ["Against measurements on small molecules, ωB97M-V missed three of our five marks. Its reaction enthalpies are off by 7 kJ/mol on average (8%) in 27 cases with no transition metal, which passed, and by 20 (24%) in 14 with one, which missed. Its 16 rates of abstraction are off threefold on average, which passed. Its 12 other rates are off twentyfold, and their changes between like cases by 106%, which missed. The worst are its only two of transition metals: Ti(NMe2)4 with NH3 is ten million times too slow, for no known reason, and Fe(CO)4 with H2, which changes spin, 20,000 times too fast. Its 20 activation energies are off by 7 kJ/mol (42%), which missed. In that order CCSD(T), which lacks that Ti case, is off by 6%, 16%, elevenfold, eightfold and 21%. Four more cases have no calculated rate. Nearly all the rates are of silanes and germanes, and none is of Mo, W, Ru, Rh or Ir, nor of an exchange between centres, a silylation, an addition to an oxo or a transfer of O.", "In 47 random cases with a rate, most of them small, a separate search from other random starts gave one over ten times higher in 1 (2%), by 300,000 times, and over ten times lower in 2.", "DFT refines only the potential's lowest saddle for a stage, unless that fails. "], "molecules": {"AlF3": {"spin": "singlet", "reacting_bonds": ["Al–F 1.64 Å, order 1.15"], "charges_e": ["Al +0.86"], "dipole_D": 0.0, "symmetry_number": 6}, "CH3CH(CH3)OH": {"spin": "singlet", "reacting_bonds": ["H–O 0.96 Å, order 0.98"], "dipole_D": 1.7, "symmetry_number": 1}, "Al(CH3CH(CH3)O)F2": {"spin": "singlet", "reacting_bonds": ["Al–O 1.67 Å, order 1.24"], "charges_e": ["Al +0.77"], "dipole_D": 2.54, "symmetry_number": 1}, "HF": {"spin": "singlet", "reacting_bonds": ["H–F 0.93 Å, order 0.97"], "dipole_D": 1.9, "symmetry_number": 1}}, "reaction_enthalpy_at_298_K_kJ_mol": {"ωB97M-V": 37.3, "PW6B95-D3(BJ)": 36.8, "PBE0-D3(BJ)": 36.2, "r²SCAN-D4": 38.9, "CCSD(T)": 40.6, "range": "4.4 kJ/mol, 12% of their mean size", "signs": "agree"}, "of_which_zero_point_kJ_mol": -6.2, "reaction_entropy_at_298_K_J_mol_K": -20.8, "ωB97M-V_reaction_free_energy_at_1_bar_kJ_mol": {"100 °C": 45.8, "200 °C": 48.9, "300 °C": 52.0, "400 °C": 55.2}, "paths": [{"whole_spin": "singlet", "tries": 80, "path": "The lowest found. A lower one may exist.", "stages": [{"no_barrier": "On the potential the free products can fall together into the reactants' complex with no barrier. ωB97X-D3(BJ) single points at 20 places on that approach, from +2 to -208 kJ/mol over those molecules in their lowest spins, show none over 4 kJ/mol, though one between two of them wouldn't show, and that functional and basis tend to bind more than ωB97M-V does."}], "lowest_complexes_found": [{"what": "the reactants' complex", "enthalpy_over_the_free_reactants_at_298_K_kJ_mol": {"ωB97M-V": -153.4, "PW6B95-D3(BJ)": -153.8, "PBE0-D3(BJ)": -151.1, "r²SCAN-D4": -156.7, "range": "5.6 kJ/mol, 4% of their mean size", "signs": "agree"}, "entropy_at_298_K_J_mol_K": -162.6, "parting": ["Al–F 1.67 Å, order 1.06", "H–O 0.97 Å, order 0.93"], "forming": ["Al–O 1.90 Å, order 0.57", "H–F 2.55 Å, order 0.00"], "charge_on_the_first_reactants_atoms_e": -0.37}]}], "rates": {"no_saddle": "The methods enter only by the reaction's free energy, so their agreement says nothing of the rate's error.", "°C": [100, 200, 300, 400], "log10_rate_constant_cm3_per_molecule_and_s": {"ωB97M-V": [-15.7, -14.6, -13.9, -13.4], "PW6B95-D3(BJ)": [-15.6, -14.6, -13.9, -13.4], "PBE0-D3(BJ)": [-15.5, -14.5, -13.8, -13.3], "r²SCAN-D4": [-15.9, -14.8, -14.1, -13.5], "CCSD(T)": [-16.1, -15.0, -14.2, -13.7], "range": [0.6, 0.5, 0.4, 0.4]}, "ωB97M-V_log10_chance_per_collision": [-6.3, -5.2, -4.6, -4.1], "ωB97M-V_limited_at_300_°C_by": "the products' parting, so this is only a ceiling, and the need to line up can make the real rate far lower"}, "doubts": ["Some of these results are doubtful; see the notes after them."], "notes_on_the_results": {"doubts": ["At 100 °C and 1 bar a complex's free energy in ωB97M-V is 92 kJ/mol under both the free reactants' and the products'. So once collisions have cooled it the pair can be held there, and the products may come far more slowly than this rate, which counts only free reactants."]}, "run_times": ["search over shapes, conformers and spins, with the learned potential OrbMol-v2, 4 runs (2 to 14 atoms): 12 to 43 s each on 4 vCPUs (AMD EPYC).", "ωB97X-D3(BJ) relaxations and vibrations, and single points in four functionals, in PySCF, 3 runs (2 to 12 atoms): 10 to 201 s each on 4 vCPUs (AMD EPYC).", "ωB97X-D3(BJ) relaxations and vibrations, and single points in four functionals, in PySCF (14 atoms): 616 s on 8 vCPUs (AMD EPYC).", "search for a reaction's path, with the learned potential OrbMol-v2 (16 atoms): 287 s on 16 vCPUs (Intel Xeon).", "ωB97X-D3(BJ) single points along a path, in PySCF (16 atoms): 187 s on 8 vCPUs (AMD EPYC).", "ωB97X-D3(BJ) relaxation of a complex, its vibrations, and single points in four functionals, in PySCF (16 atoms): 679 s on 8 vCPUs (AMD EPYC).", "CCSD(T) in a triple-zeta basis, and MP2 in that and a quadruple-zeta one, in PySCF, 2 runs (2 to 4 atoms): 4 to 43 s each on 4 vCPUs (AMD EPYC).", "CCSD(T) in a triple-zeta basis, and MP2 in that and a quadruple-zeta one, in PySCF (12 atoms): 253 s on 8 vCPUs (Intel Xeon).", "CCSD(T) in a triple-zeta basis, and MP2 in that and a quadruple-zeta one, in PySCF (14 atoms): 916 s on 16 vCPUs (AMD EPYC)."]}